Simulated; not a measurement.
{"series": "Whole layers on Ta(110)", "what_changes": "the metal", "about": "These values are gathered from the members' own records, and the series may have further members that aren't given here. A pair of members is compared in the methods that have both. The methods disagree on it if two put it in opposite orders, each by more than any stated margin, and it's otherwise too close to tell if one is within that margin. Signs are counted likewise. A percentage is null where the mean size is within the margin. Agreement between methods doesn't show that they're right.", "quantities": [{"quantity": "layer 1's energy per atom over the bulk metal, in eV", "methods_and_checks": ["Slab DFT in our DFT code, on pseudomorphic layers in the face's smallest cell, whose stacking r²SCAN+rVV10 chose and each method relaxed (VASP's values are single points). A negative first layer wets. This method missed our own mark against measurements. In r²SCAN+rVV10 the first layer's sign gave the observed growth in 29 of 35 pairs, and wrongly said 'wets' in 1 and 'does not wet' in 5, while guessing that metals alone are wetted gets 29. Most of the latter misses are cobalt's. Real growth needn't be in equilibrium, and no nitride or carbide was among those pairs. On twelve of their own faces, metals' layers, which should be zero, were within 0.04 eV of it (about 1% of their cohesive energies). The smallest cell can hold a layer that isn't stable. "], "members": [{"member": "Ag", "r²SCAN+rVV10": -0.39, "PBEsol": -0.42, "rev-vdW-DF2": -0.42, "RPBE": -0.46}, {"member": "Al", "r²SCAN+rVV10": -0.84, "PBEsol": -0.77, "rev-vdW-DF2": -0.76, "RPBE": -0.71}, {"member": "Au", "r²SCAN+rVV10": -0.81, "PBEsol": -0.8, "rev-vdW-DF2": -0.79, "RPBE": -0.85}, {"member": "Co", "r²SCAN+rVV10": 0.03, "PBEsol": 0.11, "rev-vdW-DF2": 0.05, "RPBE": -0.05}, {"member": "Cu", "r²SCAN+rVV10": -0.15, "PBEsol": -0.14, "rev-vdW-DF2": -0.21, "RPBE": -0.28}, {"member": "Fe", "r²SCAN+rVV10": 0.12, "PBEsol": 0.2, "rev-vdW-DF2": 0.14, "RPBE": 0.03}, {"member": "Ir", "r²SCAN+rVV10": -0.55, "PBEsol": -0.44, "rev-vdW-DF2": -0.5, "RPBE": -0.62}, {"member": "Mo", "r²SCAN+rVV10": 0.08, "PBEsol": 0.11, "rev-vdW-DF2": 0.1, "RPBE": 0.06}, {"member": "Ni", "note": "Its own record lists doubts.", "r²SCAN+rVV10": -0.23, "PBEsol": -0.28, "rev-vdW-DF2": -0.35, "RPBE": -0.43}, {"member": "Os", "r²SCAN+rVV10": 0.15, "PBEsol": 0.25, "rev-vdW-DF2": 0.18, "RPBE": 0.1}, {"member": "Pd", "note": "Its own record lists doubts.", "r²SCAN+rVV10": -1.14, "PBEsol": -1.09, "rev-vdW-DF2": -1.1, "RPBE": -1.2}, {"member": "Pt", "note": "Its own record lists doubts.", "r²SCAN+rVV10": -1.32, "PBEsol": -1.21, "rev-vdW-DF2": -1.24, "RPBE": -1.35}, {"member": "Re", "r²SCAN+rVV10": 0.06, "PBEsol": 0.15, "rev-vdW-DF2": 0.11, "RPBE": 0.06}, {"member": "Rh", "r²SCAN+rVV10": -0.83, "PBEsol": -0.71, "rev-vdW-DF2": -0.75, "RPBE": -0.89}, {"member": "Ru", "r²SCAN+rVV10": -0.23, "PBEsol": -0.09, "rev-vdW-DF2": -0.14, "RPBE": -0.28}, {"member": "Ti", "note": "Its own record lists doubts.", "r²SCAN+rVV10": -0.34, "PBEsol": -0.22, "rev-vdW-DF2": -0.21, "RPBE": -0.23}, {"member": "V", "note": "Its own record lists doubts.", "r²SCAN+rVV10": -0.05, "PBEsol": 0.25, "rev-vdW-DF2": 0.23, "RPBE": 0.12}, {"member": "W", "r²SCAN+rVV10": 0.4, "PBEsol": 0.37, "rev-vdW-DF2": 0.35, "RPBE": 0.34}, {"member": "Zn", "r²SCAN+rVV10": -0.55, "PBEsol": -0.51, "rev-vdW-DF2": -0.53, "RPBE": -0.54}], "agreement": {"margin": 0.04, "PBEsol against r²SCAN+rVV10": {"on_each_member's_sign": {"agree": 17, "disagree": 1, "too_close_to_tell": 1}, "on_each_pair's_order": {"agree": 153, "disagree": 6, "too_close_to_tell": 12}, "mean_difference": 0.0711, "mean_absolute_difference_as_percent_of_the_mean_size": 19.0, "mean_absolute_difference_in_changes_between_members_as_percent_of_their_mean_size": 15.6}, "rev-vdW-DF2 against r²SCAN+rVV10": {"on_each_member's_sign": {"agree": 17, "disagree": 1, "too_close_to_tell": 1}, "on_each_pair's_order": {"agree": 153, "disagree": 7, "too_close_to_tell": 11}, "mean_difference": 0.0395, "mean_absolute_difference_as_percent_of_the_mean_size": 15.4, "mean_absolute_difference_in_changes_between_members_as_percent_of_their_mean_size": 16.0}, "RPBE against r²SCAN+rVV10": {"on_each_member's_sign": {"agree": 16, "disagree": 1, "too_close_to_tell": 2}, "on_each_pair's_order": {"agree": 149, "disagree": 7, "too_close_to_tell": 15}, "mean_difference": -0.0311, "mean_absolute_difference_as_percent_of_the_mean_size": 17.3, "mean_absolute_difference_in_changes_between_members_as_percent_of_their_mean_size": 17.2}}}, {"quantity": "layer 2's energy per atom over the bulk metal, in eV", "methods_and_checks": ["Slab DFT in our DFT code, on pseudomorphic layers in the face's smallest cell, whose stacking r²SCAN+rVV10 chose and each method relaxed (VASP's values are single points). A negative first layer wets. This method missed our own mark against measurements. In r²SCAN+rVV10 the first layer's sign gave the observed growth in 29 of 35 pairs, and wrongly said 'wets' in 1 and 'does not wet' in 5, while guessing that metals alone are wetted gets 29. Most of the latter misses are cobalt's. Real growth needn't be in equilibrium, and no nitride or carbide was among those pairs. On twelve of their own faces, metals' layers, which should be zero, were within 0.04 eV of it (about 1% of their cohesive energies). The smallest cell can hold a layer that isn't stable. "], "members": [{"member": "Ag", "r²SCAN+rVV10": -0.12, "PBEsol": -0.1, "rev-vdW-DF2": -0.11, "RPBE": -0.11}, {"member": "Al", "r²SCAN+rVV10": -0.09, "PBEsol": -0.09, "rev-vdW-DF2": -0.11, "RPBE": -0.11}, {"member": "Au", "r²SCAN+rVV10": -0.18, "PBEsol": -0.15, "rev-vdW-DF2": -0.16, "RPBE": -0.17}, {"member": "Co", "r²SCAN+rVV10": 0.34, "PBEsol": 0.61, "rev-vdW-DF2": 0.55, "RPBE": 0.48}, {"member": "Cu", "r²SCAN+rVV10": 0.2, "PBEsol": 0.2, "rev-vdW-DF2": 0.14, "RPBE": 0.12}, {"member": "Fe", "r²SCAN+rVV10": 0.14, "PBEsol": 0.26, "rev-vdW-DF2": 0.22, "RPBE": 0.16}, {"member": "Ir", "r²SCAN+rVV10": 0.84, "PBEsol": 0.8, "rev-vdW-DF2": 0.76, "RPBE": 0.78}, {"member": "Mo", "r²SCAN+rVV10": 0.08, "PBEsol": 0.07, "rev-vdW-DF2": 0.08, "RPBE": 0.08}, {"member": "Ni", "note": "Its own record lists doubts.", "r²SCAN+rVV10": 0.63, "PBEsol": 0.75, "rev-vdW-DF2": 0.68, "RPBE": 0.65}, {"member": "Os", "r²SCAN+rVV10": 1.01, "PBEsol": 0.93, "rev-vdW-DF2": 0.89, "RPBE": 0.92}, {"member": "Pd", "note": "Its own record lists doubts.", "r²SCAN+rVV10": 0.33, "PBEsol": 0.33, "rev-vdW-DF2": 0.28, "RPBE": 0.26}, {"member": "Pt", "note": "Its own record lists doubts.", "r²SCAN+rVV10": 0.4, "PBEsol": 0.4, "rev-vdW-DF2": 0.36, "RPBE": 0.35}, {"member": "Re", "r²SCAN+rVV10": 0.65, "PBEsol": 0.63, "rev-vdW-DF2": 0.61, "RPBE": 0.63}, {"member": "Rh", "r²SCAN+rVV10": 0.72, "PBEsol": 0.79, "rev-vdW-DF2": 0.74, "RPBE": 0.71}, {"member": "Ru", "r²SCAN+rVV10": 0.88, "PBEsol": 0.88, "rev-vdW-DF2": 0.83, "RPBE": 0.85}, {"member": "Ti", "note": "Its own record lists doubts.", "r²SCAN+rVV10": 0.08, "PBEsol": 0.02, "rev-vdW-DF2": 0.0, "RPBE": 0.05}, {"member": "V", "note": "Its own record lists doubts.", "r²SCAN+rVV10": 0.05, "PBEsol": 0.0, "rev-vdW-DF2": -0.01, "RPBE": 0.05}, {"member": "W", "r²SCAN+rVV10": 0.08, "PBEsol": 0.07, "rev-vdW-DF2": 0.07, "RPBE": 0.08}, {"member": "Zn", "r²SCAN+rVV10": 0.04, "PBEsol": 0.03, "rev-vdW-DF2": -0.01, "RPBE": -0.01}], "agreement": {"margin": 0.04, "PBEsol against r²SCAN+rVV10": {"on_each_member's_sign": {"agree": 16, "disagree": 0, "too_close_to_tell": 3}, "on_each_pair's_order": {"agree": 152, "disagree": 2, "too_close_to_tell": 17}, "mean_difference": 0.0184, "mean_absolute_difference_as_percent_of_the_mean_size": 13.3, "mean_absolute_difference_in_changes_between_members_as_percent_of_their_mean_size": 19.0}, "rev-vdW-DF2 against r²SCAN+rVV10": {"on_each_member's_sign": {"agree": 16, "disagree": 0, "too_close_to_tell": 3}, "on_each_pair's_order": {"agree": 154, "disagree": 2, "too_close_to_tell": 15}, "mean_difference": -0.0142, "mean_absolute_difference_as_percent_of_the_mean_size": 15.3, "mean_absolute_difference_in_changes_between_members_as_percent_of_their_mean_size": 18.1}, "RPBE against r²SCAN+rVV10": {"on_each_member's_sign": {"agree": 18, "disagree": 0, "too_close_to_tell": 1}, "on_each_pair's_order": {"agree": 153, "disagree": 1, "too_close_to_tell": 17}, "mean_difference": -0.0163, "mean_absolute_difference_as_percent_of_the_mean_size": 10.3, "mean_absolute_difference_in_changes_between_members_as_percent_of_their_mean_size": 12.7}}}, {"quantity": "the first layer buried under the substrate's top one, over lying on it, in eV per atom", "methods_and_checks": ["Slab DFT in our DFT code, on pseudomorphic layers in the face's smallest cell, whose stacking r²SCAN+rVV10 chose and each method relaxed (VASP's values are single points). A negative first layer wets. This method missed our own mark against measurements. In r²SCAN+rVV10 the first layer's sign gave the observed growth in 29 of 35 pairs, and wrongly said 'wets' in 1 and 'does not wet' in 5, while guessing that metals alone are wetted gets 29. Most of the latter misses are cobalt's. Real growth needn't be in equilibrium, and no nitride or carbide was among those pairs. On twelve of their own faces, metals' layers, which should be zero, were within 0.04 eV of it (about 1% of their cohesive energies). The smallest cell can hold a layer that isn't stable. "], "members": [{"member": "Ag", "r²SCAN+rVV10": 1.38, "PBEsol": 1.31, "rev-vdW-DF2": 1.32, "RPBE": 1.4}, {"member": "Al", "r²SCAN+rVV10": 0.72, "PBEsol": 0.71, "rev-vdW-DF2": 0.7, "RPBE": 0.62}, {"member": "Au", "r²SCAN+rVV10": 1.13, "PBEsol": 1.07, "rev-vdW-DF2": 1.09, "RPBE": 1.19}, {"member": "Co", "r²SCAN+rVV10": 0.37, "PBEsol": 0.11, "rev-vdW-DF2": 0.17, "RPBE": 0.31}, {"member": "Cu", "r²SCAN+rVV10": 0.97, "PBEsol": 0.93, "rev-vdW-DF2": 0.96, "RPBE": 1.03}, {"member": "Fe", "r²SCAN+rVV10": 0.28, "PBEsol": 0.0, "rev-vdW-DF2": 0.06, "RPBE": 0.2}, {"member": "Ir", "r²SCAN+rVV10": 0.02, "PBEsol": 0.02, "rev-vdW-DF2": 0.05, "RPBE": 0.14}, {"member": "Mo", "r²SCAN+rVV10": -0.2, "PBEsol": -0.21, "rev-vdW-DF2": -0.2, "RPBE": -0.16}, {"member": "Ni", "note": "Its own record lists doubts.", "r²SCAN+rVV10": 0.48, "PBEsol": 0.46, "rev-vdW-DF2": 0.5, "RPBE": 0.59}, {"member": "Os", "r²SCAN+rVV10": -0.25, "PBEsol": -0.25, "rev-vdW-DF2": -0.22, "RPBE": -0.15}, {"member": "Pd", "note": "Its own record lists doubts.", "r²SCAN+rVV10": 0.99, "PBEsol": 0.9, "rev-vdW-DF2": 0.92, "RPBE": 1.04}, {"member": "Pt", "note": "Its own record lists doubts.", "r²SCAN+rVV10": 0.66, "PBEsol": 0.61, "rev-vdW-DF2": 0.64, "RPBE": 0.75}, {"member": "Re", "r²SCAN+rVV10": -0.45, "PBEsol": -0.42, "rev-vdW-DF2": -0.39, "RPBE": -0.35}, {"member": "Rh", "r²SCAN+rVV10": 0.37, "PBEsol": 0.31, "rev-vdW-DF2": 0.34, "RPBE": 0.46}, {"member": "Ru", "r²SCAN+rVV10": 0.01, "PBEsol": -0.04, "rev-vdW-DF2": -0.02, "RPBE": 0.08}, {"member": "Ti", "note": "Its own record lists doubts.", "r²SCAN+rVV10": 0.49, "PBEsol": 0.36, "rev-vdW-DF2": 0.33, "RPBE": 0.36}, {"member": "V", "note": "Its own record lists doubts.", "r²SCAN+rVV10": 0.18, "PBEsol": -0.11, "rev-vdW-DF2": -0.1, "RPBE": 0.01}, {"member": "W", "r²SCAN+rVV10": -0.43, "PBEsol": -0.4, "rev-vdW-DF2": -0.38, "RPBE": -0.36}, {"member": "Zn", "r²SCAN+rVV10": 1.13, "PBEsol": 1.1, "rev-vdW-DF2": 1.12, "RPBE": 1.12}], "agreement": {"margin": 0.04, "PBEsol against r²SCAN+rVV10": {"on_each_member's_sign": {"agree": 15, "disagree": 1, "too_close_to_tell": 3}, "on_each_pair's_order": {"agree": 160, "disagree": 2, "too_close_to_tell": 9}, "mean_difference": -0.0732, "mean_absolute_difference_as_percent_of_the_mean_size": 14.4, "mean_absolute_difference_in_changes_between_members_as_percent_of_their_mean_size": 15.9}, "rev-vdW-DF2 against r²SCAN+rVV10": {"on_each_member's_sign": {"agree": 16, "disagree": 1, "too_close_to_tell": 2}, "on_each_pair's_order": {"agree": 160, "disagree": 2, "too_close_to_tell": 9}, "mean_difference": -0.0505, "mean_absolute_difference_as_percent_of_the_mean_size": 12.7, "mean_absolute_difference_in_changes_between_members_as_percent_of_their_mean_size": 15.9}, "RPBE against r²SCAN+rVV10": {"on_each_member's_sign": {"agree": 16, "disagree": 0, "too_close_to_tell": 3}, "on_each_pair's_order": {"agree": 159, "disagree": 4, "too_close_to_tell": 8}, "mean_difference": 0.0226, "mean_absolute_difference_as_percent_of_the_mean_size": 14.6, "mean_absolute_difference_in_changes_between_members_as_percent_of_their_mean_size": 15.1}}}]}